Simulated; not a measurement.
{"formula": "AgTa4S8", "space_group": "P6_3/mmc", "property": "plasma frequency and Fermi velocity", "method": {"name": "r²SCAN", "program": "The DFT code and BoltzTraP2 26.3.1", "known_error": "In our tests on 28 metals, its plasma frequencies missed the measured ones by 13% in the median and were mostly too high, most of all in the magnets Fe and FeSn, at 1.7 and 2.6 times the measured."}, "notes": ["BoltzTraP2 interpolated the bands from 600 irreducible k-points. The sums over the Fermi surface are at 300 K, without spin–orbit coupling. The plasma frequency is Drude's, unscreened. All electrons are taken to have one mean free path λ, which isn't calculated. Correlations that make electrons heavier are left out."], "values": {"plasma_frequency_eV": 2.07, "rms_fermi_velocity_1e5_m_per_s": 2.84, "resistivity_times_mean_free_path_1e-16_ohm_m2": 33.4, "lowest_plasma_frequency_eV": 0.75, "highest_plasma_frequency_eV": 2.48, "resistivity_times_mean_free_path_along_best_axis_1e-16_ohm_m2": 23.5, "resistivity_times_mean_free_path_along_worst_axis_1e-16_ohm_m2": 215}, "structure": {"cell": {"a": 6.705, "c": 13.33}, "sites": [["Ag", "2a", 0, 0, 0], ["Ta", "2b", 0, 0, 0.25], ["Ta", "6h", 0.4921, 0.9842, 0.25], ["S", "4f", "1/3", "2/3", 0.1287], ["S", "12k", 0.1701, 0.3402, 0.6359]], "relaxed_in": "r²SCAN", "starting_structure": "a guess, made by putting other elements into another crystal's structure, and relaxing or resizing it with learned potentials"}, "ground_state": {"method": "r²SCAN", "program": "dft", "energy_above_hull_meV_per_atom": 0, "magnetic_order": "none"}, "notes_on_the_results": {"notes": ["The plasma frequency is 2.48 eV in the ab plane and 0.75 along c, with a root mean square of 2.07. On their own k-mesh, these sums have 0.41 states per eV and atom at the Fermi level.", "The resistivity times λ is 23.5 × 10⁻¹⁶ Ω m² in the ab plane and 215 along c, with a harmonic mean of 33.4."]}, "run_times": {"this_property": ["r²SCAN single point with band energies, 9 runs (26 atoms, 108 k-points): from 13 s (bands at 24 k-points) to 2.2 min (bands at 320 k-points) on 16 vCPUs, summing to 8.0 min.", "BoltzTraP2, band interpolation and Boltzmann transport, 5 runs (26 atoms, 8 bands): from 2 s (24 irreducible k-points) to 5 s (600 irreducible k-points) on 4 vCPUs (Intel Xeon), summing to 15 s.", "Together these used 2.1 vCPU-hours."]}}